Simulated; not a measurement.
{"property": "energy of a planar fault in a random alloy", "host": "Au", "host_structure": "fcc", "alloy": "Au(1−x)Pt(x) at x = 0.083", "fault": "midpoint of the slip by 1/6[1 1 -2] on (1 1 1)", "series": ["The midpoint of the slip by 1/6[1 1 -2] on (1 1 1) in fcc Au(1−x)Pt(x)", "The midpoint of the slip by 1/6[1 1 -2] on (1 1 1) in fcc Au with a guest on a twelfth of the sites of Au"], "definition": "The energy is the excess over the same cell before it slips, for each unit of area. The midpoint lies at or near the top of the slip's barrier. It's the mean over six planes, each slipped in turn, with no atoms changing places, and so with no segregation. The alloy is taken as random, in the host's structure, and needn't be stable so.", "method": "r²SCAN, with plane waves and PAW, in a leaning periodic cell of 72 atoms with no vacuum, and one fault in its 14 Å. The cell is a special quasirandom one of our own making, with as many guests in each plane, annealed so that their pairs, and the changes in those on slipping, are near a random alloy's. Its volume and atoms were relaxed. After each slip the atoms and the cell's height relaxed again, with each atomic plane's centre held sideways. The plane waves faded out smoothly about a cutoff of 570 eV, with Gaussian smearing of 0.2 eV, and energies are taken to zero width. It was relaxed on 3×3×2 k-points, and its energy is on 5×5×4. The DFT code's search for lower electronic states ran on each final structure, on the coarser mesh, and included magnetic ones. PBEsol and RPBE repeated every slip as single points on r²SCAN's structures, at 330 and 330 eV. The structures were scaled by 0.990 for PBEsol and 1.018 for RPBE, which brings the pure host to that functional's own volume. There is no spin–orbit coupling, and no vibration or temperature. r²SCAN took 3 such cells, from different seeds, and the energy is their mean. The other methods took the first alone, and add r²SCAN's change from that to the mean. The details below are the first's.", "known_errors": "The energy of slip hasn't been checked against measurements. Denser k-meshes moved three metallic alloys' energies by about 2 mJ/m² or less, which is up to a third of a small one. Six pure metals in this short cell were within 3 mJ/m² of their own records, which is 16% for Ag. Dilute cells from different seeds can be alike, and then understate the error. ", "fault_energy_mJ_per_m2": {"r2SCAN": 92.1, "PBEsol": 108, "RPBE": 80.5}, "agreement": "The methods agree on the sign. They span 27.5, or 29% of their mean size.", "by_cell_r2SCAN_mJ_per_m2": [92.1, 92.3, 92.1], "by_slip_mJ_per_m2": {"r2SCAN": [94.9, 92.9, 89.9, 93.3, 88.8, 92.8], "PBEsol": [111, 111, 106, 109, 106, 108], "RPBE": [83.1, 81.1, 78.5, 81.2, 77.6, 81.1]}, "standard_deviation_of_single_slips_r2SCAN_mJ_per_m2": 2.3, "at_the_fault_r2SCAN": {"on_the_coarser_mesh_mJ_per_m2": 103, "expansion_along_the_normal_ang": 0.1, "bonds_across_a_plane": {"Au–Au": {"count": 20.8, "mean_ang": 2.865}, "Au–Pt": {"count": 3.7, "mean_ang": 2.826}, "Pt–Pt": {"count": 0.2, "mean_ang": 2.806}}}, "before_the_slip_r2SCAN": {"a_ang": 4.107, "a_over_the_host's": 0.9957, "bonds_in_the_cell": {"Au–Au": {"count": 362.0, "mean_ang": 2.908}, "Au–Pt": {"count": 68.0, "mean_ang": 2.885}, "Pt–Pt": {"count": 2.0, "mean_ang": 2.87}}, "mean_bader_charges_e": {"Au": 0.01, "Pt": -0.11}, "cell_ang": [[8.712, -5.03, 0.0], [0.0, 10.06, 0.0], [0.0, 0.0, 14.227]], "atoms_ang": ["Au 1.447 0.841 1.172", "Au 2.924 3.318 1.169", "Pt 4.361 0.832 1.186", "Au 5.786 3.320 1.185", "Au 7.272 0.835 1.172", "Au -0.003 8.387 1.186", "Au 1.469 5.868 1.185", "Au 2.924 -1.651 1.210", "Au 4.350 5.859 1.182", "Au 5.791 -1.647 1.200", "Au 7.241 -4.193 1.186", "Au 0.009 3.356 1.189", "Au 2.929 1.649 3.532", "Au 4.343 4.209 3.582", "Au 5.783 1.654 3.539", "Au 7.237 4.192 3.554", "Au -0.021 6.711 3.563", "Au 1.459 -0.849 3.564", "Au 2.907 6.722 3.569", "Pt 4.360 -0.827 3.532", "Au 5.807 -3.325 3.560", "Au 7.262 -0.842 3.564", "Au 0.013 1.674 3.558", "Au 1.474 4.197 3.558", "Au 0.014 -0.003 5.920", "Au 1.486 2.535 5.921", "Au 2.924 -0.002 5.902", "Au 4.349 2.556 5.956", "Au 5.794 -0.014 5.897", "Au 7.225 2.519 5.933", "Au 0.008 5.026 5.935", "Au 1.442 7.523 5.947", "Pt 2.890 5.051 5.925", "Au 4.346 -2.514 5.907", "Au 5.791 5.032 5.943", "Au 7.284 -2.524 5.949", "Au 1.465 0.835 8.288", "Au 2.910 3.374 8.307", "Au 4.359 0.869 8.300", "Pt 5.811 3.356 8.317", "Au 7.228 0.856 8.292", "Au -0.017 8.375 8.299", "Au 1.457 5.852 8.298", "Au 2.905 -1.669 8.301", "Au 4.361 5.854 8.277", "Au 5.803 -1.673 8.292", "Au 7.256 -4.210 8.299", "Au -0.001 3.355 8.320", "Au 2.898 1.700 10.689", "Au 4.350 4.167 10.671", "Au 5.798 1.691 10.680", "Au 7.265 4.189 10.650", "Au 0.024 6.687 10.665", "Au 1.466 -0.833 10.682", "Au 2.900 6.675 10.663", "Au 4.355 -0.843 10.669", "Au 5.803 -3.356 10.668", "Au 7.263 -0.827 10.682", "Au 0.004 1.697 10.669", "Pt 1.443 4.192 10.652", "Au -0.009 0.009 13.028", "Au 1.455 2.529 13.018", "Au 2.926 0.027 13.064", "Pt 4.369 2.485 13.071", "Au 5.796 0.022 13.053", "Au 7.265 2.515 13.027", "Au 0.019 5.027 13.024", "Au 1.471 7.560 13.059", "Au 2.910 4.988 13.017", "Au 4.348 -2.531 13.039", "Au 5.791 4.989 13.036", "Au 7.234 -2.514 13.060"]}, "run_times": ["r²SCAN relaxation of the perfect crystal, in the DFT code (1 atoms): 12 s on 8 vCPUs (AMD EPYC).", "r²SCAN relaxation and single point of the perfect alloy, in the DFT code, 3 runs (72 atoms): 1,118 to 2,252 s each on 16 vCPUs (AMD EPYC, Intel Xeon).", "r²SCAN relaxation and single point of the alloy, slipped on one plane, in the DFT code, 18 runs (72 atoms): 760 to 2,685 s each on 16 vCPUs (AMD EPYC, Intel Xeon).", "PBEsol search for the perfect crystal's volume, in the DFT code (1 atoms): 5 s on 8 vCPUs (AMD EPYC).", "PBEsol single points on r²SCAN's structures, in the DFT code, 7 runs (72 atoms): 228 to 438 s each on 16 vCPUs (AMD EPYC, AMD EPYC 9755, Intel Xeon).", "RPBE search for the perfect crystal's volume, in the DFT code (1 atoms): 5 s on 8 vCPUs (AMD EPYC).", "RPBE single points on r²SCAN's structures, in the DFT code, 7 runs (72 atoms): 175 to 600 s each on 16 vCPUs (AMD EPYC, AMD EPYC 9755, Intel Xeon)."]}